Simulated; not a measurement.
{"property": "how strain changes a point defect's energies", "host": "zinc-blende GaAs", "formula": "GaAs", "defect": "Si on a site of As paired with Sn on a site of Ga", "symbol": "Si_As–Sn_Ga", "method": "Plane-wave PAW DFT, in a supercell of 256 sites with one k-point away from Γ, Gaussian smearing of 0.01 eV and no symmetry, at 0 K and without vibrations, dispersion or spin–orbit coupling. Each charge starts from its own lowest site, structure and spin, which a search of many sites, rebonded shapes and random moves had found in r²SCAN and HSE06, without strain and with an older build. HSE06 relaxed the atoms to 0.005 eV/Å without strain, and to 0.01 at each strain of the series. DD-r²SCAN and r²SCAN each moved the atoms again, without strain. Each method has its own lattice and elastic constants, and its cutoff's middle is 390 eV in HSE06, 450 eV in DD-r²SCAN and 450 eV in r²SCAN. DD-r²SCAN is a dielectric-dependent global hybrid on r²SCAN, whose 8.6% of exact exchange is the inverse of r²SCAN's optical permittivity. G₀W₀ gives only the slope of the host's gap, on r²SCAN's orbitals and lattice and among 6×6×6 k-points, and warned that its gap or screening isn't converged. Each relaxed cell was searched for lower electronic states. A strained one starts from the unstrained structure and magnetic order, so another form may come lower under strain. Dipoles come from the stress less the perfect supercell's, averaged over the defect's own symmetry.", "known_error": "Against measurements, and as a share of their mean size, HSE06 missed the volumes of 12 dopants in Si, Ge, GaAs and diamond by 20% on average, the pressure shifts of 16 levels in Si, Ge, GaAs and InP by 19%, and the traceless dipoles of 6 defects in Si and diamond by 26%, with every clear sign right. Most of those levels' shifts are largely the band's own. No other host was checked, and so no oxide or nitride.", "definitions": "Strain and stress are positive in tension. The conventional cell's a lies along x and its b in the plane of x and y, and tensors are listed as xx, yy, zz, yz, xz and xy. The elastic dipole is minus the formation energy's slope in the strain, with the atoms' chemical potentials fixed. The relaxation volume is that energy's slope in the pressure, where 1 Å³ is 6.24 meV/GPa. It's the crystal's change of volume at a fixed number of sites. An atom's listed neighbours are only its nearest, and may leave out bonds that are over about a tenth longer. Under biaxial strain the crystal is a film on the named plane with a free face, and under uniaxial stress a bar along the named direction with free sides, both by linear elasticity. Slopes are for the printed orientation under each equivalent plane or direction. The series takes at each sign the one that lowers the energy most, as if the defect could turn.", "notes": [], "host_crystal": {"space_group": "F-43m", "a_b_c_Å": {"HSE06": [5.684, 5.684, 5.684], "DD-r²SCAN": [5.658, 5.658, 5.658], "r²SCAN": [5.668, 5.668, 5.668]}, "volume_per_atom_Å3": {"HSE06": 22.95, "DD-r²SCAN": 22.64, "r²SCAN": 22.76}, "bulk_modulus_GPa": {"HSE06": 72, "DD-r²SCAN": 75, "r²SCAN": 72}, "elastic_constants_in_HSE06_GPa": {"C11": 117, "C12": 50, "C44": 60}, "band_gap_eV": {"HSE06": 1.28, "DD-r²SCAN": 1.4, "r²SCAN": 0.96}, "gap_under_pressure_meV_per_GPa": {"HSE06": 117.0, "DD-r²SCAN": 113.9, "r²SCAN": 110.7, "G₀W₀": 123.9}}, "states": [{"charge": 0, "net_spin_μB": 0, "structure_in_HSE06": {"point_group_within_0.04_Å": "3m", "in_words": "One Sn has 1 Si at 2.54 Å and 3 As at 2.61 Å, and lies on a site of Ga, which in the perfect crystal has 4 neighbours at a mean 2.46 Å. One Si has 3 Ga at 2.39 Å and 1 Sn at 2.54 Å, and lies 0.16 Å from a site of As, which in the perfect crystal has 4 neighbours at a mean 2.46 Å.", "nearest_atoms_Å": ["Sn -0.73 0.73 -0.73", "Si 0.73 -0.73 0.73", "Ga 2.05 -2.05 -0.76", "Ga -0.76 -2.05 2.05", "Ga 2.05 0.76 2.05", "As -2.27 -0.70 -2.27", "As -2.27 2.27 0.70", "As 0.70 2.27 -2.27"]}, "Bader_charges_and_volumes_in_HSE06": "Sn +0.65 e and 25.0 Å³; Si -0.26 e and 24.0 Å³; the perfect host's As -0.82 e and 29.4 Å³; the perfect host's Ga +0.82 e and 16.5 Å³", "elastic_dipole_eV": {"HSE06": [4.2, 4.2, 4.2, -0.1, 0.1, -0.1], "DD-r²SCAN": [4.5, 4.5, 4.5, -0.1, 0.1, -0.1], "r²SCAN": [4.4, 4.4, 4.4, -0.1, 0.1, -0.1]}, "relaxation_volume_Å3": {"HSE06": 9.3, "DD-r²SCAN": 9.7, "r²SCAN": 9.8}, "slopes_of_the_formation_energy": {"meV_per_%_of_biaxial_strain": {"(0 0 1), (0 1 0), (1 0 0)": {"HSE06": -48, "DD-r²SCAN": -52, "r²SCAN": -51}}, "meV_per_%_of_strain_under_uniaxial_stress": {"[1 1 0], [1 0 -1], [0 1 1]": {"HSE06": -23, "DD-r²SCAN": -25, "r²SCAN": -24}, "[1 -1 0], [0 1 -1], [1 0 1]": {"HSE06": -24, "DD-r²SCAN": -26, "r²SCAN": -26}}}}], "agreement_of_the_methods": "Each of the defect's volumes and slopes has 3 methods. Of the 4 that aren't close to zero, they agree on every sign, and their range is a median 7% of the largest size.", "series_in_HSE06": {"hydrostatic_pressure": {"volume_change_%": [-1.5, 0.0, 1.5], "pressure_GPa": [1.12, 0.0, -1.04], "band_gap_eV": [1.413, 1.285, 1.158], "charge_0": {"change_in_formation_energy_meV": [64, 0, -62], "mean_distance_from_Sn_to_its_1_nearest_Si_Å": [2.528, 2.539, 2.55], "mean_distance_from_Si_to_its_3_nearest_Ga_Å": [2.376, 2.388, 2.399]}}, "biaxial_strain_on_(0 0 1)_unless_another_is_named": {"strain_%": [-2.0, -1.0, 0.0, 1.0, 2.0], "stress_GPa": [-2.67, -1.29, 0.0, 1.2, 2.32], "volume_change_per_unit_strain": 1.15, "band_gap_eV": [1.392, 1.342, 1.285, 1.114, 0.947], "charge_0": {"change_in_formation_energy_meV": [99, 49, 0, -48, -94], "mean_distance_from_Sn_to_its_1_nearest_Si_Å": [2.522, 2.531, 2.539, 2.548, 2.557], "mean_distance_from_Si_to_its_3_nearest_Ga_Å": [2.371, 2.379, 2.388, 2.396, 2.405]}}, "uniaxial_stress_along_[1 1 0]_unless_another_is_named": {"strain_%": [-1.0, 0.0, 1.0], "stress_GPa": [-1.25, 0.0, 1.19], "volume_change_per_unit_strain": 0.56, "band_gap_eV": [1.27, 1.285, 1.2], "charge_0": {"direction": ["[1 1 0]", null, "[1 -1 0]"], "change_in_formation_energy_meV": [23, 0, -24], "mean_distance_from_Sn_to_its_1_nearest_Si_Å": [2.538, 2.539, 2.547], "mean_distance_from_Si_to_its_3_nearest_Ga_Å": [2.382, 2.388, 2.391]}}}, "run_times": ["HSE06 relaxation and search for lower states of the perfect supercell, in the DFT code (256 atoms): 90 s on one H200.", "HSE06 relaxation and search for lower states, in the DFT code (256 atoms): 88 s on one H100.", "HSE06 relaxations and searches for lower states under strain of the perfect supercell, in the DFT code, 4 runs (256 atoms): 169 to 311 s each on one H200.", "HSE06 relaxations and searches for lower states under strain, in the DFT code (256 atoms): 647 s on one H100.", "DD-r²SCAN relaxation and search for lower states of the perfect supercell, in the DFT code (256 atoms): 122 s on one H200.", "DD-r²SCAN relaxation and search for lower states, in the DFT code (256 atoms): 111 s on one H100.", "r²SCAN relaxation and search for lower states of the perfect supercell, in the DFT code (256 atoms): 281 s on 32 vCPUs (AMD EPYC).", "r²SCAN relaxation and search for lower states, in the DFT code (256 atoms): 588 s on 32 vCPUs (AMD EPYC 9755)."]}